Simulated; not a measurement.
{"material": "Fm-3m K₂S(110) on P-4m2 AlInAs₂(100) [zincblende (110)]", "family": "junctions of semiconductors and insulators", "design": {"substrate": "AlInAs2", "film": "K2S", "fit": 1}, "method": "One abrupt interface between two stoichiometric slabs in vacuum, at 0 K, with the film strained to the substrate. Indices are on the axes of each space group's standard setting. Each crystal was relaxed beforehand in r²SCAN+rVV10 in VASP. The learned potential PET-MAD ranked its faces and endings, and with D3 chose the arrangement, and but for magnetic metals and some other magnets set the film's thinning and inner displacements and each slab's far face, which DFT holds as they are. r²SCAN+rVV10 in our DFT code (PAW, 480 eV, dipole correction) relaxed up to 6 Å on each side of the interface, and the same atoms of each slab alone, for up to three pairs of endings. The values are those of the pair with the highest work of separation less the cost of its two cuts, which is the potential's less what the bare slabs gain in DFT. Band edges are those of the unstrained bulk crystals in HSE06, plus any spin–orbit shift from r²SCAN in VASP, lined up by the atoms' potentials in each slab's middle, and followed to the interface along any field there.", "check_against_measurements": {"summary": "The valence offsets were compared with published measurements on 103 pairs, whatever face was measured, and the conduction offsets on 40, many of them derived from measured gaps. They were 0.91 and 0.93 eV off (root mean square). Half of the valence offsets were within 0.38 eV, but 19 missed by over 1 eV, and the worst by 3.9 eV. Sorted afterwards, those with a face that is said to be made neutral by a partly filled plane, or with a warning of a field, did no better than predicting no change, and those with a gap of over 6 eV were about 1.2 eV off. The work and the dipole are unchecked. About a fifth of the library was added after this comparison: most of its magnets, ordered alloys and semimetals, every crystal of over 24 atoms, and those with Pr, Nd or a noble gas.", "properties": {"valence offset": {"bar": "missed, with a mean error in a change of 0.92 eV, against a bar of 0.35 and 1.76 for predicting no change", "least_change_taken_as_resolved": "0.95 eV"}, "conduction offset": {"bar": "missed, with a mean error in a change of 0.70 eV, against a bar of 0.35 and 1.42 for predicting no change", "least_change_taken_as_resolved": "0.95 eV"}}}, "known_limit": "Our DFT code often warns that a k-mesh, which is shifted off Γ, lacks the crystal's symmetry. For 107 bulk crystals with that warning, the HSE06 gaps were within 0.1 eV of VASP's. Its effect on the slabs is untested.", "warnings": ["Under this face, AlInAs₂'s ordered cell has planes with unlike shares of In and Al, where a random alloy's are alike. So its bare levels and the values belong to this ordering and ending, and needn't be the alloy's.", "AlInAs₂ is a small ordered cell, which stands for a crystal whose mixed atoms are usually disordered. Its gap and band edges may differ from a random one's by a few tenths of an eV.", "Nothing tests how far the two crystals would react in time, or whether this interface could be grown. Other faces, endings or oxygen contents can give very different values."], "substrate": {"formula": "AlInAs2", "space_group": "P-4m2", "lattice_lengths_A": [4.14, 4.14, 5.898], "face": "(100)", "cells_in_the_ending": 1, "outer_planes_before_relaxing": "AlAs, InAs at 2.1 Å", "on_the_relaxed_bare_face": "each element's outermost atom lies at a depth of 0.0 Å for As, 0.8 Å for Al and 2.2 Å for In", "hse06_gap_eV": 1.4, "r2scan_rvv10_gap_without_spin_orbit_coupling_eV": 1.22, "spin_orbit_coupling_included": true, "bare_ionisation_energy_eV": 5.44, "bare_electron_affinity_eV": 4.05}, "film": {"formula": "K2S", "space_group": "Fm-3m", "lattice_lengths_A": [7.365, 7.365, 7.365], "face": "(110)", "cells_in_the_ending": 1, "outer_planes_before_relaxing": "K₂S, K₂S at 2.6 Å", "on_the_relaxed_bare_face": "each element's outermost atom lies at a depth of 0.0 Å for K and 0.2 Å for S", "note": "The lattice lengths are the unstrained crystal's, and the bare levels the strained film's.", "hse06_gap_eV": 3.36, "r2scan_rvv10_gap_without_spin_orbit_coupling_eV": 2.68, "spin_orbit_coupling_included": false, "bare_ionisation_energy_eV": 4.45, "bare_electron_affinity_eV": 1.09}, "fit": "2 cells of K₂S(110) on 3 of AlInAs₂(100), with [001] along [011], in 73.3 Å² and 114 atoms; the film is strained by −1.9% and −2.6% in the plane and +2.1% along its normal", "values": {"valence_offset_eV": -1.79, "conduction_offset_eV": 0.17, "work_of_separation_J_per_m2": 0.75, "shortest_distance_across_A": 2.29, "interface_dipole_eV": -2.79, "alignment": "straddling (type I), with the lower conduction edge in AlInAs₂ and the higher valence edge in AlInAs₂"}, "standard_errors": {}, "definitions": {"valence_offset_eV": "The film's valence edge less the substrate's.", "conduction_offset_eV": "The film's conduction edge less the substrate's.", "work_of_separation_J_per_m2": "The energy to part the interface into two relaxed slabs, with the film still strained.", "shortest_distance_across_A": "The shortest distance between an atom of the substrate and one of the film.", "interface_dipole_eV": "How far joining raises the film's levels against the substrate's, from where a common vacuum level puts them."}, "search": ["the learned potential PET-MAD, with D3's dispersion, relaxed 32 placings of 2 pairs of endings, and has a work of separation of 0.78 J/m² for this one", "AlInAs₂ ends, before relaxing and in one cell of its face, in AlAs, InAs at 2.1 Å", "K₂S ends, before relaxing and in one cell of its face, in K₂S, K₂S at 2.6 Å", "AlInAs₂'s indices are on its ordered cell's axes, and its (100) is the (110) face of its parent zincblende"], "other_endings": ["in the same DFT with AlInAs₂ ending in InAs, AlAs at 2.1 Å, which ranks 0.13 J/m² behind: valence offset −1.48 eV, conduction offset +0.48 eV, dipole −2.36 eV and work of separation 0.62 J/m², with a bare ionisation energy of 5.33 eV for AlInAs₂ and S–In nearest across (its joined cell's furthest atom, of In, moved 0.86 Å)"], "bonding": "shortest distance across 2.29 Å (S–Al, the film's atom first); contacts within 1.17 times their covalent radii and 0.7 Å of both atoms' shortest: S–Al 2.7 per nm² at 2.29–2.32 Å, K–As 9.6 per nm² at 3.05–3.50 Å, K–Al 2.7 per nm² at 3.49–3.55 Å", "structure": {"cell_A": [[4.14, 5.898, 0.0], [-8.28, 5.898, 0.0], [0.0, 0.0, 56.0]], "symbols": "In As Al As In As Al As In As Al As In As Al As In As Al As In As Al As In As Al As In As Al As In As Al As In As Al As In As Al As In As Al As In As Al As In As Al As In As Al As In As Al As In As Al As In As Al As K K S K K S K K S K K S K K S K K S K K S K K S K K S K K S K K S K K S K K S K K S", "substrate_atoms": 72, "positions_from_the_learned_potential_A": [[-4.14, 5.46, 8.09], [-2.07, 9.97, 7.44], [-2.07, 8.85, 9.62], [-4.14, 7.5, 9.68], [-4.14, 5.88, 11.78], [-2.07, 10.16, 11.74], [-2.07, 8.85, 13.82], [-4.14, 7.5, 13.82], [-4.14, 5.9, 15.89], [-2.07, 10.2, 15.89], [-2.07, 8.85, 17.96], [-4.14, 7.5, 17.96], [-4.14, 5.9, 20.03], [-2.07, 10.2, 20.03], [-2.07, 8.85, 22.1], [-4.14, 7.5, 22.1], [-4.14, 5.9, 24.17], [-2.07, 10.2, 24.17], [-2.07, 8.81, 26.17], [-4.17, 7.54, 26.17], [-4.06, 5.78, 28.09], [-2.14, 10.3, 28.12], [-2.08, 8.4, 29.56], [-4.04, 7.23, 30.2], [-4.14, 11.36, 8.09], [2.07, 4.08, 7.44], [-6.21, 8.85, 9.62], [0.0, 1.6, 9.68], [-4.14, 11.78, 11.78], [2.07, 4.27, 11.74], [2.07, 2.95, 13.82], [0.0, 1.6, 13.82], [0.0, 0.0, 15.89], [2.07, 4.3, 15.89], [2.07, 2.95, 17.96], [0.0, 1.6, 17.96], [0.0, 0.0, 20.03], [2.07, 4.3, 20.03], [2.07, 2.95, 22.1], [0.0, 1.6, 22.1], [0.0, 0.0, 24.17], [2.07, 4.3, 24.17], [2.04, 3.0, 26.33], [0.01, 1.58, 26.26], [4.01, 5.97, 28.4], [2.05, 4.23, 28.53], [-6.13, 8.46, 30.51], [-0.07, 1.46, 30.58], [-0.0, 5.46, 8.09], [-2.07, 4.08, 7.44], [-2.07, 2.95, 9.62], [0.0, 7.5, 9.68], [0.0, 5.88, 11.78], [-2.07, 4.27, 11.74], [-2.07, 2.95, 13.82], [0.0, 7.5, 13.82], [-0.0, 5.9, 15.89], [-2.07, 4.3, 15.89], [-2.07, 2.95, 17.96], [0.0, 7.5, 17.96], [-0.0, 5.9, 20.03], [-2.07, 4.3, 20.03], [-2.07, 2.95, 22.1], [0.0, 7.5, 22.1], [-0.0, 5.9, 24.17], [-2.07, 4.3, 24.17], [-2.04, 2.93, 26.23], [0.02, 7.47, 26.3], [0.04, 5.95, 28.49], [-1.97, 4.27, 28.28], [-2.04, 3.09, 30.45], [-0.06, 7.64, 30.62], [-2.72, 7.83, 48.56], [-4.72, 5.03, 48.56], [-1.65, 4.95, 48.39], [-2.67, 3.5, 45.86], [-0.63, 6.42, 45.87], [-1.65, 9.38, 45.98], [-2.66, 7.93, 43.26], [-4.78, 4.94, 43.26], [-1.65, 4.96, 43.26], [-2.66, 3.5, 40.6], [-0.64, 6.41, 40.6], [-1.65, 9.38, 40.6], [-2.66, 7.93, 37.94], [-4.78, 4.94, 37.94], [-1.65, 4.96, 37.94], [-2.83, 3.51, 35.25], [-0.55, 6.37, 35.32], [-1.68, 9.35, 35.28], [-2.63, 7.48, 32.91], [-5.16, 4.81, 31.98], [-2.06, 4.4, 32.33], [1.42, 4.88, 48.56], [-0.58, 2.08, 48.56], [-5.79, 7.9, 48.39], [-6.81, 6.45, 45.86], [-4.77, 9.37, 45.87], [2.49, 6.44, 45.98], [1.48, 4.98, 43.26], [-0.64, 1.99, 43.26], [-5.79, 7.91, 43.26], [-6.8, 6.45, 40.6], [-4.78, 9.36, 40.6], [2.49, 6.43, 40.6], [1.48, 4.98, 37.94], [-0.64, 1.99, 37.94], [-5.79, 7.91, 37.94], [-6.64, 6.42, 35.26], [-4.73, 9.57, 35.44], [2.49, 6.52, 35.39], [1.81, 5.7, 32.27], [-0.18, 2.48, 33.47], [-5.63, 8.77, 32.74]], "relaxed_positions_A": [[-4.14, 5.46, 8.09], [-2.07, 9.97, 7.44], [-2.07, 8.85, 9.62], [-4.14, 7.5, 9.68], [-4.14, 5.88, 11.78], [-2.07, 10.16, 11.74], [-2.07, 8.85, 13.82], [-4.14, 7.5, 13.82], [-4.14, 5.9, 15.89], [-2.07, 10.2, 15.89], [-2.07, 8.85, 17.96], [-4.14, 7.5, 17.96], [-4.14, 5.9, 20.03], [-2.07, 10.2, 20.03], [-2.07, 8.85, 22.1], [-4.14, 7.5, 22.1], [-4.14, 5.9, 24.17], [-2.07, 10.2, 24.17], [-2.06, 8.82, 26.17], [-4.16, 7.54, 26.18], [-4.05, 5.79, 28.1], [-2.13, 10.31, 28.13], [-2.06, 8.39, 29.55], [-4.03, 7.24, 30.23], [-4.14, 11.36, 8.09], [2.07, 4.08, 7.44], [-6.21, 8.85, 9.62], [0.0, 1.6, 9.68], [-4.14, 11.78, 11.78], [2.07, 4.27, 11.74], [2.07, 2.95, 13.82], [0.0, 1.6, 13.82], [0.0, 0.0, 15.89], [2.07, 4.3, 15.89], [2.07, 2.95, 17.96], [0.0, 1.6, 17.96], [0.0, 0.0, 20.03], [2.07, 4.3, 20.03], [2.07, 2.95, 22.1], [0.0, 1.6, 22.1], [0.0, 0.0, 24.17], [2.07, 4.3, 24.17], [2.04, 3.0, 26.32], [0.01, 1.58, 26.26], [4.0, 5.96, 28.4], [2.04, 4.23, 28.54], [-6.12, 8.45, 30.51], [-0.07, 1.46, 30.59], [-0.0, 5.46, 8.09], [-2.07, 4.08, 7.44], [-2.07, 2.95, 9.62], [0.0, 7.5, 9.68], [0.0, 5.88, 11.78], [-2.07, 4.27, 11.74], [-2.07, 2.95, 13.82], [0.0, 7.5, 13.82], [0.0, 5.9, 15.89], [-2.07, 4.3, 15.89], [-2.07, 2.95, 17.96], [0.0, 7.5, 17.96], [0.0, 5.9, 20.03], [-2.07, 4.3, 20.03], [-2.07, 2.95, 22.1], [0.0, 7.5, 22.1], [0.0, 5.9, 24.17], [-2.07, 4.3, 24.17], [-2.04, 2.93, 26.23], [0.02, 7.47, 26.3], [0.04, 5.96, 28.49], [-1.97, 4.27, 28.29], [-2.04, 3.1, 30.47], [-0.05, 7.64, 30.63], [-2.72, 7.83, 48.59], [-4.71, 5.03, 48.59], [-1.64, 4.95, 48.42], [-2.66, 3.49, 45.89], [-0.62, 6.42, 45.9], [-1.65, 9.38, 46.01], [-2.66, 7.92, 43.29], [-4.77, 4.94, 43.29], [-1.64, 4.96, 43.29], [-2.66, 3.5, 40.63], [-0.63, 6.41, 40.63], [-1.64, 9.38, 40.63], [-2.66, 7.92, 37.97], [-4.77, 4.94, 37.97], [-1.64, 4.96, 37.97], [-2.83, 3.51, 35.24], [-0.54, 6.36, 35.29], [-1.68, 9.34, 35.34], [-2.62, 7.48, 32.93], [-5.2, 4.83, 31.93], [-2.07, 4.41, 32.34], [1.42, 4.88, 48.59], [-0.57, 2.08, 48.59], [-5.78, 7.9, 48.42], [-6.8, 6.44, 45.89], [-4.76, 9.37, 45.9], [2.49, 6.43, 46.01], [1.48, 4.98, 43.29], [-0.63, 1.99, 43.29], [-5.78, 7.91, 43.29], [-6.8, 6.45, 40.63], [-4.77, 9.36, 40.63], [2.5, 6.43, 40.63], [1.48, 4.98, 37.97], [-0.63, 1.99, 37.97], [-5.78, 7.91, 37.97], [-6.63, 6.43, 35.24], [-4.73, 9.57, 35.44], [2.51, 6.52, 35.43], [1.8, 5.67, 32.24], [-0.2, 2.47, 33.47], [-5.63, 8.73, 32.76]], "largest_force_eV_per_A": 0.045}, "run_times": ["structure search with the learned potential PET-MAD and D3 (114 atoms): 238 s on 16 vCPUs (AMD EPYC).", "r²SCAN+rVV10 potentials and edges of a bulk crystal in our DFT code, 2 runs (3 to 4 atoms): 4 to 11 s each on 16 vCPUs (AMD EPYC).", "HSE06 band edges of a bulk crystal in our DFT code, 2 runs (3 to 4 atoms): 7 to 8 s each on 16 vCPUs (AMD EPYC).", "r²SCAN+rVV10 relaxation of a slab in our DFT code, 5 runs (42 to 114 atoms): 23 to 172 s each on 16 vCPUs (AMD EPYC, Intel Xeon).", "r²SCAN+rVV10 single point of a slab in our DFT code, 5 runs (42 to 114 atoms): 42 to 174 s each on 16 vCPUs (AMD EPYC, Intel Xeon)."]}